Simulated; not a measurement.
{"material": "P4₂/mnm IrO₂(110) on Pbca ZnSb(001)", "family": "metals on semiconductors and insulators", "design": {"substrate": "ZnSb", "film": "IrO2", "fit": 1}, "method": "One abrupt interface between two stoichiometric slabs in vacuum, at 0 K, with the film strained to the substrate. Indices are on the axes of each space group's standard setting. Each crystal was relaxed beforehand in r²SCAN+rVV10 in VASP. The learned potential PET-MAD ranked its faces and endings, and with D3 chose the arrangement, and but for magnetic metals and some other magnets set the film's thinning and inner displacements and each slab's far face, which DFT holds as they are. r²SCAN+rVV10 in our DFT code (PAW, 480 eV, dipole correction) relaxed up to 6 Å on each side of the interface, and the same atoms of each slab alone, for up to three pairs of endings. The values are those of the pair with the highest work of separation less the cost of its two cuts, which is the potential's less what the bare slabs gain in DFT. Band edges are those of the unstrained bulk crystals in HSE06, plus any spin–orbit shift, lined up by the atoms' potentials in each slab's middle, and followed to the interface along any field there. The spin–orbit shifts of ZnSb are from r²SCAN in VASP.", "check_against_measurements": {"summary": "The barriers were compared with published measurements on 249 pairs, whatever face was measured and with a pair's two barriers related by its measured gap, and were 0.45 eV off for electrons and 0.53 for holes (root mean square), with the largest misses on wide gaps. Their differences between two substrates under one metal beat predicting none, though for electrons only narrowly without the gaps of over 5 eV, but those between two metals on one substrate didn't: they were 0.44 eV off against 0.38, though 70% of those measured at 0.2 eV or more had the right sign. The works were compared with those of 62 pairs, mostly from liquid drops on ceramics or glass and then raised by 28% (the median by which the solid metals' calculated surface energies exceed their liquids' measured surface tensions), and were 0.76 J/m² too high on average, most of all on nitrides, SiC and diamond, and their differences were worse than predicting none (1.04 against 0.54 J/m²). The dipole is unchecked. Where two metals' barriers were calculated to differ by 0.65 eV or more, the measured difference was typically a third of that, so a ranking of metals is the calculation's, and may not hold in real contacts. The 25 electron barriers that were calculated at 0.6 eV or less, with 1.5 eV or more for holes, were 0.5 eV too low on average. About a fifth of the library was added after this comparison: most of its magnets, ordered alloys and semimetals, every crystal of over 24 atoms, and those with Pr, Nd or a noble gas. Eleven electron barriers with those metals, seven of them Cr's, were then 0.77 eV off, or 0.43 without Cr on BN, which was 2.2 eV too low. Three more were stopped unfinished.", "properties": {"electron barrier": {"bar": "missed, with an error in a change of substrate of 0.63 eV, against a bar of 0.40 and 1.31 for predicting no change", "least_change_taken_as_resolved": "0.65 eV"}, "hole barrier": {"bar": "missed, with an error in a change of substrate of 0.80 eV, against a bar of 0.40 and 1.71 for predicting no change", "least_change_taken_as_resolved": "0.8 eV"}}, "failed": {"a barrier's change between two metals on one substrate": "an error of 0.44 eV, against a bar of 0.40 and 0.38 for predicting no change", "work of separation": "an error in a change of 1.04 J/m², against a bar of 0.45 and 0.54 for predicting no change"}}, "known_limit": "Against measurements of liquid metals on crystals with a gap, this method's works of separation did worse than predicting no change. They are those of ideal, clean faces, and can be many times the measured ones, above all on diamond, SiC and nitrides.", "warnings": ["Nothing tests how far the two crystals would react in time, or whether this interface could be grown. Other faces, endings or oxygen contents can give very different values."], "caution": "Some of these results are doubtful; see the notes after them.", "substrate": {"formula": "ZnSb", "space_group": "Pbca", "lattice_lengths_A": [6.194, 7.691, 8.097], "face": "(001)", "cells_in_the_ending": 1, "outer_planes_before_relaxing": "Zn₂Sb₂, Zn₂Sb₂ at 2.0 Å", "on_the_relaxed_bare_face": "each element's outermost atom lies at a depth of 0.0 Å for Sb and 0.9 Å for Zn", "hse06_gap_eV": 0.57, "r2scan_rvv10_gap_without_spin_orbit_coupling_eV": 0.43, "spin_orbit_coupling_included": true, "bare_ionisation_energy_eV": 4.56, "bare_electron_affinity_eV": 3.98}, "film": {"formula": "IrO2", "space_group": "P4_2/mnm", "lattice_lengths_A": [4.47, 4.47, 3.159], "face": "(110)", "cells_in_the_ending": 1, "outer_planes_before_relaxing": "O, Ir₂O₂ at 1.2 Å, O at 2.4 Å", "on_the_relaxed_bare_face": "each element's outermost atom lies at a depth of 0.0 Å for O and 1.2 Å for Ir", "note": "The lattice lengths are the unstrained crystal's, and the bare levels the strained film's.", "bare_work_function_eV": 6.0}, "fit": "5 cells of IrO₂(110) on 2 of ZnSb(001), with [1-10] along [100], in 95.3 Å² and 216 atoms; the film is strained by −2.0% and −2.6% in the plane and +1.2% along its normal", "values": {"electron_barrier_eV": 0.7, "hole_barrier_eV": -0.12, "work_of_separation_J_per_m2": 1.92, "shortest_distance_across_A": 1.9, "interface_dipole_eV": 1.32}, "standard_errors": {"electron_barrier_eV": 0.2, "hole_barrier_eV": 0.2, "interface_dipole_eV": 0.2}, "definitions": {"electron_barrier_eV": "The substrate's conduction edge less the Fermi level.", "hole_barrier_eV": "The Fermi level less the substrate's valence edge.", "work_of_separation_J_per_m2": "The energy to part the interface into two relaxed slabs, with the film still strained.", "shortest_distance_across_A": "The shortest distance between an atom of the substrate and one of the film.", "interface_dipole_eV": "How far joining raises the film's levels against the substrate's, from where a common vacuum level puts them.", "standard_errors": "Rough allowances for tied endings, a field in a slab, charge in r²SCAN's bands or a semimetal's gap on the k-mesh. They aren't statistical, and leave out the method's own error."}, "search": ["the learned potential PET-MAD, with D3's dispersion, relaxed 32 placings, and has a work of separation of 1.84 J/m² for this one", "ZnSb ends, before relaxing and in one cell of its face, in Zn₂Sb₂, Zn₂Sb₂ at 2.0 Å", "IrO₂ ends, before relaxing and in one cell of its face, in O, Ir₂O₂ at 1.2 Å, O at 2.4 Å"], "other_endings": [], "bonding": "shortest distance across 1.90 Å (O–Zn, the film's atom first); contacts within 1.17 times their covalent radii and 0.7 Å of both atoms' shortest: O–Zn 4.2 per nm² at 1.90–1.97 Å, Ir–Sb 5.2 per nm² at 2.65–3.05 Å", "structure": {"cell_A": [[6.194, 0.0, 0.0], [0.0, 15.383, 0.0], [0.0, 0.0, 50.4]], "symbols": "Zn Zn Sb Sb Sb Sb Zn Zn Zn Zn Sb Sb Sb Sb Zn Zn Zn Zn Sb Sb Sb Sb Zn Zn Zn Zn Sb Sb Sb Sb Zn Zn Zn Zn Sb Sb Sb Sb Zn Zn Zn Zn Sb Sb Sb Sb Zn Zn Zn Zn Sb Sb Sb Sb Zn Zn Zn Zn Sb Sb Sb Sb Zn Zn Zn Zn Sb Sb Sb Sb Zn Zn Zn Zn Sb Sb Sb Sb Zn Zn Zn Zn Sb Sb Sb Sb Zn Zn Zn Zn Sb Sb Sb Sb Zn Zn O Ir Ir O O O O Ir Ir O O O O Ir Ir O O O O Ir Ir O O O O Ir Ir O O O O Ir Ir O O O O Ir Ir O O O O Ir Ir O O O O Ir Ir O O O O Ir Ir O O O O Ir Ir O O O O Ir Ir O O O O Ir Ir O O O O Ir Ir O O O O Ir Ir O O O O Ir Ir O O O O Ir Ir O O O O Ir Ir O O O O Ir Ir O O O O Ir Ir O O O", "substrate_atoms": 96, "positions_from_the_learned_potential_A": [[3.3, 6.66, 8.36], [5.97, 2.82, 8.38], [3.96, 4.36, 7.42], [5.32, 0.52, 7.42], [2.21, 3.23, 9.33], [0.87, 7.08, 9.33], [3.73, 1.14, 9.59], [5.53, 5.0, 9.6], [0.31, 0.86, 11.44], [2.79, 4.7, 11.43], [5.27, 3.23, 11.59], [4.02, 7.07, 11.59], [0.88, 4.49, 13.36], [2.22, 0.64, 13.36], [5.95, 6.88, 13.5], [3.34, 3.04, 13.5], [2.86, 6.88, 15.5], [0.24, 3.04, 15.5], [3.98, 4.49, 15.63], [5.31, 0.64, 15.63], [2.22, 3.21, 17.41], [0.88, 7.05, 17.41], [3.34, 0.81, 17.54], [5.95, 4.65, 17.54], [0.24, 0.81, 19.55], [2.86, 4.65, 19.55], [5.31, 3.21, 19.68], [3.98, 7.05, 19.68], [0.88, 4.49, 21.46], [2.22, 0.64, 21.46], [5.95, 6.88, 21.59], [3.34, 3.04, 21.59], [2.86, 6.88, 23.59], [0.24, 3.04, 23.59], [3.98, 4.49, 23.73], [5.31, 0.64, 23.73], [2.2, 3.23, 25.49], [0.86, 7.11, 25.54], [3.26, 0.83, 25.59], [5.98, 4.71, 25.61], [0.09, 0.69, 27.56], [3.01, 4.68, 27.55], [5.39, 3.14, 27.66], [3.82, 7.16, 27.74], [1.06, 4.32, 29.43], [2.03, 0.8, 29.41], [5.84, 6.52, 29.35], [3.48, 3.03, 29.52], [3.3, 14.35, 8.36], [5.97, 10.51, 8.38], [3.96, 12.05, 7.42], [5.32, 8.21, 7.42], [2.21, 10.93, 9.33], [0.87, 14.77, 9.33], [3.73, 8.83, 9.59], [5.53, 12.69, 9.6], [0.31, 8.55, 11.44], [2.79, 12.4, 11.43], [5.27, 10.92, 11.59], [4.02, 14.76, 11.59], [0.88, 12.18, 13.36], [2.22, 8.33, 13.36], [5.95, 14.58, 13.5], [3.34, 10.73, 13.5], [2.86, 14.58, 15.5], [0.24, 10.73, 15.5], [3.98, 12.18, 15.63], [5.31, 8.33, 15.63], [2.22, 10.9, 17.41], [0.88, 14.74, 17.41], [3.34, 8.5, 17.54], [5.95, 12.35, 17.54], [0.24, 8.5, 19.55], [2.86, 12.35, 19.55], [5.31, 10.9, 19.68], [3.98, 14.74, 19.68], [0.88, 12.18, 21.46], [2.22, 8.33, 21.46], [5.95, 14.58, 21.59], [3.34, 10.73, 21.59], [2.86, 14.58, 23.59], [0.24, 10.73, 23.59], [3.98, 12.18, 23.73], [5.31, 8.33, 23.73], [2.22, 10.94, 25.53], [0.86, 14.69, 25.47], [3.28, 8.56, 25.57], [5.95, 12.27, 25.73], [0.07, 8.5, 27.67], [3.2, 12.13, 27.69], [5.58, 11.0, 28.06], [3.81, 14.72, 27.72], [1.31, 12.68, 29.45], [1.87, 8.07, 29.68], [5.58, 14.58, 29.62], [3.25, 10.41, 29.76], [1.71, 12.93, 42.98], [4.86, 12.93, 41.71], [1.76, 14.47, 41.8], [3.67, 14.47, 41.9], [6.05, 14.47, 41.77], [1.78, 12.93, 40.52], [4.73, 12.92, 39.79], [1.7, 12.93, 38.57], [4.8, 14.46, 38.56], [0.5, 14.46, 38.61], [2.89, 14.46, 38.53], [4.8, 12.92, 37.32], [1.7, 12.92, 36.6], [4.8, 12.93, 35.37], [1.71, 14.47, 35.34], [3.61, 14.46, 35.35], [6.0, 14.46, 35.35], [1.73, 12.93, 34.11], [4.82, 12.92, 33.42], [1.68, 12.9, 32.04], [4.77, 14.46, 32.2], [0.5, 14.46, 32.09], [2.88, 14.44, 32.09], [4.8, 13.0, 30.84], [1.71, 0.62, 42.98], [4.86, 0.62, 41.71], [1.76, 2.16, 41.8], [3.67, 2.16, 41.9], [6.05, 2.16, 41.77], [1.78, 0.62, 40.52], [4.73, 0.62, 39.79], [1.7, 0.62, 38.57], [4.8, 2.16, 38.56], [0.5, 2.16, 38.61], [2.89, 2.16, 38.53], [4.8, 0.62, 37.32], [1.7, 0.62, 36.6], [4.8, 0.62, 35.37], [1.7, 2.16, 35.34], [3.6, 2.15, 35.36], [6.0, 2.16, 35.35], [1.68, 0.62, 34.1], [4.79, 0.62, 33.42], [1.71, 0.61, 32.03], [4.8, 2.15, 32.14], [0.5, 2.15, 32.03], [2.88, 2.18, 32.05], [4.79, 0.57, 30.86], [1.71, 3.7, 42.98], [4.86, 3.7, 41.71], [1.76, 5.24, 41.8], [3.67, 5.24, 41.9], [6.05, 5.24, 41.77], [1.78, 3.7, 40.52], [4.73, 3.7, 39.79], [1.7, 3.7, 38.57], [4.8, 5.23, 38.56], [0.5, 5.23, 38.61], [2.89, 5.23, 38.53], [4.8, 3.69, 37.32], [1.7, 3.69, 36.6], [4.8, 3.69, 35.36], [1.7, 5.22, 35.34], [3.6, 5.23, 35.35], [5.99, 5.23, 35.35], [1.73, 3.69, 34.09], [4.78, 3.68, 33.4], [1.64, 3.73, 31.99], [4.75, 5.24, 32.16], [0.46, 5.27, 32.12], [2.85, 5.25, 32.02], [4.74, 3.68, 30.85], [1.71, 6.78, 42.98], [4.86, 6.78, 41.71], [1.76, 8.31, 41.8], [3.67, 8.31, 41.9], [6.05, 8.31, 41.77], [1.78, 6.78, 40.52], [4.73, 6.77, 39.79], [1.7, 6.77, 38.57], [4.8, 8.31, 38.56], [0.5, 8.31, 38.61], [2.89, 8.31, 38.53], [4.8, 6.77, 37.32], [1.7, 6.77, 36.6], [4.8, 6.77, 35.36], [1.7, 8.31, 35.34], [3.61, 8.31, 35.35], [5.99, 8.31, 35.35], [1.68, 6.75, 34.12], [4.8, 6.77, 33.42], [1.7, 6.81, 32.08], [4.81, 8.33, 32.18], [0.51, 8.33, 32.17], [2.92, 8.31, 32.3], [4.77, 6.78, 30.9], [1.71, 9.85, 42.98], [4.86, 9.85, 41.71], [1.76, 11.39, 41.8], [3.67, 11.39, 41.9], [6.05, 11.39, 41.77], [1.78, 9.85, 40.52], [4.73, 9.85, 39.79], [1.7, 9.85, 38.57], [4.8, 11.39, 38.56], [0.5, 11.39, 38.61], [2.89, 11.39, 38.53], [4.8, 9.85, 37.32], [1.7, 9.85, 36.6], [4.8, 9.86, 35.36], [1.71, 11.39, 35.35], [3.61, 11.39, 35.36], [6.0, 11.39, 35.36], [1.68, 9.87, 34.11], [4.81, 9.88, 33.41], [1.74, 9.82, 32.06], [4.84, 11.41, 32.13], [0.53, 11.35, 32.06], [2.92, 11.4, 32.03], [4.78, 9.86, 30.85]], "relaxed_positions_A": [[3.3, 6.66, 8.36], [5.97, 2.82, 8.38], [3.96, 4.36, 7.42], [5.32, 0.52, 7.42], [2.21, 3.23, 9.33], [0.87, 7.08, 9.33], [3.73, 1.14, 9.59], [5.53, 5.0, 9.6], [0.31, 0.86, 11.44], [2.79, 4.7, 11.43], [5.27, 3.23, 11.59], [4.02, 7.07, 11.59], [0.88, 4.49, 13.36], [2.22, 0.64, 13.36], [5.95, 6.88, 13.5], [3.34, 3.04, 13.5], [2.86, 6.88, 15.5], [0.24, 3.04, 15.5], [3.98, 4.49, 15.63], [5.31, 0.64, 15.63], [2.22, 3.21, 17.41], [0.88, 7.05, 17.41], [3.34, 0.81, 17.54], [5.95, 4.65, 17.54], [0.24, 0.81, 19.55], [2.86, 4.65, 19.55], [5.31, 3.21, 19.68], [3.98, 7.05, 19.68], [0.88, 4.49, 21.46], [2.22, 0.64, 21.46], [5.95, 6.88, 21.59], [3.34, 3.04, 21.59], [2.86, 6.88, 23.59], [0.24, 3.04, 23.59], [3.98, 4.49, 23.73], [5.31, 0.64, 23.73], [2.24, 3.19, 25.48], [0.85, 7.11, 25.54], [3.31, 0.77, 25.65], [6.01, 4.71, 25.58], [0.19, 0.78, 27.45], [3.0, 4.66, 27.54], [5.42, 3.19, 27.63], [3.81, 7.17, 27.75], [1.08, 4.36, 29.42], [2.12, 0.86, 29.4], [5.82, 6.53, 29.43], [3.51, 3.1, 29.53], [3.3, 14.35, 8.36], [5.97, 10.51, 8.38], [3.96, 12.05, 7.42], [5.32, 8.21, 7.42], [2.21, 10.93, 9.33], [0.87, 14.77, 9.33], [3.73, 8.83, 9.59], [5.53, 12.69, 9.6], [0.31, 8.55, 11.44], [2.79, 12.4, 11.43], [5.27, 10.92, 11.59], [4.02, 14.76, 11.59], [0.88, 12.18, 13.36], [2.22, 8.33, 13.36], [5.95, 14.58, 13.5], [3.34, 10.73, 13.5], [2.86, 14.58, 15.5], [0.24, 10.73, 15.5], [3.98, 12.18, 15.63], [5.31, 8.33, 15.63], [2.22, 10.9, 17.41], [0.88, 14.74, 17.41], [3.34, 8.5, 17.54], [5.95, 12.35, 17.54], [0.24, 8.5, 19.55], [2.86, 12.35, 19.55], [5.31, 10.9, 19.68], [3.98, 14.74, 19.68], [0.88, 12.18, 21.46], [2.22, 8.33, 21.46], [5.95, 14.58, 21.59], [3.34, 10.73, 21.59], [2.86, 14.58, 23.59], [0.24, 10.73, 23.59], [3.98, 12.18, 23.73], [5.31, 8.33, 23.73], [2.24, 10.94, 25.54], [0.86, 14.65, 25.44], [3.27, 8.55, 25.57], [5.94, 12.25, 25.72], [0.06, 8.47, 27.72], [3.15, 12.16, 27.74], [5.55, 10.98, 28.03], [3.91, 14.71, 27.78], [1.22, 12.68, 29.46], [1.88, 8.05, 29.68], [5.87, 14.95, 29.59], [3.31, 10.47, 29.77], [1.68, 12.91, 43.02], [4.83, 12.91, 41.75], [1.73, 14.45, 41.84], [3.65, 14.45, 41.94], [6.02, 14.45, 41.81], [1.75, 12.91, 40.56], [4.7, 12.91, 39.83], [1.68, 12.91, 38.61], [4.77, 14.44, 38.6], [0.47, 14.44, 38.65], [2.87, 14.44, 38.57], [4.77, 12.9, 37.36], [1.68, 12.9, 36.64], [4.77, 12.91, 35.4], [1.68, 14.45, 35.38], [3.58, 14.45, 35.39], [5.97, 14.44, 35.4], [1.7, 12.92, 34.15], [4.79, 12.91, 33.46], [1.66, 12.88, 32.07], [4.75, 14.42, 32.21], [0.47, 14.44, 32.12], [2.86, 14.42, 32.11], [4.77, 12.91, 30.94], [1.68, 0.6, 43.02], [4.83, 0.6, 41.75], [1.73, 2.14, 41.84], [3.65, 2.14, 41.94], [6.02, 2.14, 41.81], [1.75, 0.6, 40.56], [4.7, 0.6, 39.83], [1.68, 0.6, 38.61], [4.77, 2.14, 38.6], [0.47, 2.14, 38.65], [2.87, 2.14, 38.57], [4.77, 0.6, 37.36], [1.68, 0.6, 36.64], [4.77, 0.6, 35.39], [1.68, 2.13, 35.38], [3.57, 2.13, 35.39], [5.97, 2.14, 35.39], [1.65, 0.6, 34.13], [4.77, 0.6, 33.44], [1.69, 0.6, 32.04], [4.78, 2.13, 32.19], [0.48, 2.14, 32.08], [2.87, 2.15, 32.11], [4.78, 0.56, 30.9], [1.68, 3.68, 43.02], [4.83, 3.68, 41.75], [1.73, 5.22, 41.84], [3.65, 5.22, 41.94], [6.02, 5.22, 41.81], [1.75, 3.68, 40.56], [4.7, 3.68, 39.83], [1.68, 3.68, 38.61], [4.77, 5.21, 38.6], [0.47, 5.21, 38.65], [2.87, 5.22, 38.57], [4.77, 3.68, 37.36], [1.68, 3.68, 36.64], [4.77, 3.67, 35.39], [1.67, 5.2, 35.38], [3.57, 5.21, 35.39], [5.97, 5.21, 35.4], [1.7, 3.67, 34.12], [4.76, 3.66, 33.43], [1.63, 3.71, 32.03], [4.74, 5.22, 32.21], [0.44, 5.26, 32.16], [2.85, 5.24, 32.1], [4.74, 3.67, 30.91], [1.68, 6.76, 43.02], [4.83, 6.76, 41.75], [1.73, 8.3, 41.84], [3.65, 8.29, 41.94], [6.02, 8.3, 41.81], [1.75, 6.76, 40.56], [4.7, 6.75, 39.83], [1.68, 6.75, 38.61], [4.77, 8.29, 38.6], [0.47, 8.29, 38.65], [2.87, 8.29, 38.57], [4.77, 6.75, 37.36], [1.68, 6.75, 36.64], [4.77, 6.75, 35.4], [1.68, 8.28, 35.38], [3.58, 8.29, 35.4], [5.97, 8.29, 35.4], [1.65, 6.73, 34.16], [4.78, 6.75, 33.46], [1.68, 6.79, 32.13], [4.78, 8.31, 32.24], [0.48, 8.31, 32.23], [2.9, 8.3, 32.33], [4.73, 6.77, 30.97], [1.68, 9.83, 43.02], [4.83, 9.83, 41.75], [1.73, 11.37, 41.84], [3.65, 11.37, 41.94], [6.02, 11.37, 41.81], [1.75, 9.83, 40.56], [4.7, 9.83, 39.83], [1.68, 9.83, 38.61], [4.77, 11.37, 38.6], [0.47, 11.37, 38.65], [2.87, 11.37, 38.57], [4.77, 9.83, 37.36], [1.68, 9.83, 36.64], [4.77, 9.83, 35.4], [1.68, 11.38, 35.39], [3.58, 11.37, 35.4], [5.97, 11.37, 35.41], [1.66, 9.85, 34.15], [4.79, 9.85, 33.46], [1.71, 9.81, 32.17], [4.8, 11.38, 32.21], [0.49, 11.33, 32.15], [2.9, 11.37, 32.14], [4.76, 9.84, 30.94]], "largest_force_eV_per_A": 0.061}, "notes_on_the_results": {"warnings": ["The Fermi level has reached r²SCAN's own valence band, whose carriers hold it back, so the barriers are less sure. The edges are read just behind the relaxed atoms.", "A negative barrier's size isn't reliable, since the edges were corrected after the charge had settled, and the k-mesh misses the band's extremum. It means that there is little or no barrier, and that the other is about the gap.", "The comparison with measurements had no search of the whole zone, and took every spin–orbit shift from r²SCAN, so it doesn't test how the edges of ZnSb are found here."]}, "run_times": ["structure search with the learned potential PET-MAD and D3 (216 atoms): 484 s on 16 vCPUs (AMD EPYC).", "r²SCAN+rVV10 potentials and edges of a bulk crystal in our DFT code (16 atoms): 7 s on 16 vCPUs (AMD EPYC).", "HSE06 band edges of a bulk crystal in our DFT code (16 atoms): 23 s on 16 vCPUs (AMD EPYC).", "r²SCAN+rVV10 relaxation of a slab in our DFT code, 3 runs (96 to 216 atoms): 200 to 1,403 s each on 16 vCPUs (AMD EPYC, Intel Xeon).", "r²SCAN+rVV10 single point of a slab in our DFT code (216 atoms): 245 s on 60 vCPUs (AMD EPYC).", "r²SCAN+rVV10 single point of a slab in our DFT code, 2 runs (96 to 120 atoms): 113 to 119 s each on 16 vCPUs (AMD EPYC).", "HSE06 band edges of ZnSb, at listed points and over the zone, in our DFT code (16 atoms): 21 s on 16 vCPUs (AMD EPYC)."]}